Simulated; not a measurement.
{"formula": "CaPtAl2Si", "space_group": "I4mm", "property": "plasma frequency and Fermi velocity", "method": {"name": "r²SCAN", "program": "The DFT code and BoltzTraP2 26.3.1", "known_error": "In our tests on 28 metals, its plasma frequencies missed the measured ones by 13% in the median and were mostly too high, most of all in the magnets Fe and FeSn, at 1.7 and 2.6 times the measured."}, "notes": ["BoltzTraP2 interpolated the bands from 210 irreducible k-points. The sums over the Fermi surface are at 300 K, without spin–orbit coupling. The plasma frequency is Drude's, unscreened. All electrons are taken to have one mean free path λ, which isn't calculated. Correlations that make electrons heavier are left out."], "values": {"plasma_frequency_eV": 4.74, "rms_fermi_velocity_1e5_m_per_s": 7.77, "resistivity_times_mean_free_path_1e-16_ohm_m2": 17.5, "lowest_plasma_frequency_eV": 3.99, "highest_plasma_frequency_eV": 5.07, "resistivity_times_mean_free_path_along_best_axis_1e-16_ohm_m2": 15.6, "resistivity_times_mean_free_path_along_worst_axis_1e-16_ohm_m2": 23.5}, "structure": {"cell": {"a": 4.094, "c": 11.035}, "sites": [["Ca", "2a", 0, 0, 0], ["Pt", "2a", 0, 0, 0.3754], ["Al", "4b", 0, 0.5, 0.247], ["Si", "2a", 0, 0, 0.5967]], "relaxed_in": "r²SCAN", "starting_structure": "a guess, made by putting other elements into another crystal's structure, and relaxing or resizing it with learned potentials"}, "ground_state": {"method": "r²SCAN", "program": "dft", "energy_above_hull_meV_per_atom": 0, "magnetic_order": "none"}, "notes_on_the_results": {"notes": ["The plasma frequency is 5.07 eV in the ab plane and 3.99 along c, with a root mean square of 4.74. On their own k-mesh, these sums have 0.26 states per eV and atom at the Fermi level.", "The resistivity times λ is 15.6 × 10⁻¹⁶ Ω m² in the ab plane and 23.5 along c, with a harmonic mean of 17.5."]}, "run_times": {"this_property": ["r²SCAN single point with band energies, 3 runs (5 atoms, 512 k-points): from 10 s (bands at 89 k-points) to 29 s (bands at 320 k-points) on 4 vCPUs (AMD EPYC), summing to 64 s.", "BoltzTraP2, band interpolation and Boltzmann transport, 2 runs (5 atoms, 3 bands): 11 s (210 irreducible k-points) and 12 s (89 irreducible k-points) on 4 vCPUs (AMD EPYC).", "Together these used 5.8 vCPU-minutes."]}}